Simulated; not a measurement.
{"formula": "LaPt2Sb2", "space_group": "P2_1/m", "property": "plasma frequency and Fermi velocity", "method": {"name": "r²SCAN", "program": "The DFT code and BoltzTraP2 26.3.1", "known_error": "In our tests on 28 metals, its plasma frequencies missed the measured ones by 13% in the median and were mostly too high, most of all in the magnets Fe and FeSn, at 1.7 and 2.6 times the measured."}, "notes": ["BoltzTraP2 interpolated the bands from 4988 irreducible k-points. The sums over the Fermi surface are at 300 K, without spin–orbit coupling. The plasma frequency is Drude's, unscreened. All electrons are taken to have one mean free path λ, which isn't calculated. Correlations that make electrons heavier are left out."], "caution": "The crystal's structure or ground state is in some doubt; see the notes after the results.", "structure": {"cell": {"a": 4.781, "b": 4.685, "c": 10.278, "beta": 91.2}, "sites": [["La", "2e", 0.2355, 0.25, 0.2397], ["Pt", "2e", 0.2517, 0.25, 0.6218], ["Pt", "2e", 0.814, 0.25, 0.0066], ["Sb", "2e", 0.3038, 0.25, 0.8764], ["Sb", "2e", 0.7485, 0.25, 0.5024]], "relaxed_in": "r²SCAN", "starting_structure": "a guess, made by putting other elements into another crystal's structure, and relaxing or resizing it with learned potentials"}, "values": {"plasma_frequency_eV": 3.49, "rms_fermi_velocity_1e5_m_per_s": 5.62, "resistivity_times_mean_free_path_1e-16_ohm_m2": 24.3, "lowest_plasma_frequency_eV": 2.59, "highest_plasma_frequency_eV": 4.34, "resistivity_times_mean_free_path_along_best_axis_1e-16_ohm_m2": 16.0, "resistivity_times_mean_free_path_along_worst_axis_1e-16_ohm_m2": 44.3}, "ground_state": {"method": "r²SCAN", "program": "dft", "energy_above_hull_meV_per_atom": 8, "magnetic_order": "none"}, "notes_on_the_results": {"notes": ["The plasma frequency is 4.34 eV along b, 3.32 at 2° from a and 2.59 at 2° from the normal to the ab plane, with a root mean square of 3.49. On their own k-mesh, these sums have 0.34 states per eV and atom at the Fermi level.", "The resistivity times λ is 16.0 × 10⁻¹⁶ Ω m² along b, 26.2 along a and 44.3 along c, with a harmonic mean of 24.3.", "The remaining notes are on the crystal's structure and ground state.", "Learned potentials relaxed some other structures of this formula and put them higher, and DFT didn't calculate them, so one may still be lower."]}, "run_times": {"this_property": ["r²SCAN single point with band energies, 13 runs (10 atoms, 196 k-points): from 15 s (bands at 88 k-points) to 58 s (bands at 320 k-points) on 16 vCPUs (AMD EPYC), summing to 7.6 min.", "BoltzTraP2, band interpolation and Boltzmann transport, 4 runs (10 atoms): from 3 s (5 bands, 88 irreducible k-points) to 13 s (6 bands, 1,806 irreducible k-points) on 4 vCPUs (AMD EPYC), summing to 23 s.", "BoltzTraP2, band interpolation and Boltzmann transport (10 atoms, 6 bands, 4,988 irreducible k-points): 59 s on 32 vCPUs (AMD EPYC).", "Together these used 2.6 vCPU-hours."]}}